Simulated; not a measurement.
{"formula": "Sc4Pd7Si2", "space_group": "Pbam", "property": "plasma frequency and Fermi velocity", "method": {"name": "r²SCAN", "program": "The DFT code and BoltzTraP2 26.3.1", "known_error": "In our tests on 28 metals, its plasma frequencies missed the measured ones by 13% in the median and were mostly too high, most of all in the magnets Fe and FeSn, at 1.7 and 2.6 times the measured."}, "notes": ["BoltzTraP2 interpolated the bands from 616 irreducible k-points. The sums over the Fermi surface are at 300 K, without spin–orbit coupling. The plasma frequency is Drude's, unscreened. All electrons are taken to have one mean free path λ, which isn't calculated. Correlations that make electrons heavier are left out."], "values": {"plasma_frequency_eV": 2.97, "rms_fermi_velocity_1e5_m_per_s": 3.56, "resistivity_times_mean_free_path_1e-16_ohm_m2": 20.9, "lowest_plasma_frequency_eV": 1.46, "highest_plasma_frequency_eV": 4.45, "resistivity_times_mean_free_path_along_best_axis_1e-16_ohm_m2": 9.48, "resistivity_times_mean_free_path_along_worst_axis_1e-16_ohm_m2": 79.9}, "structure": {"cell": {"a": 6.546, "b": 16.473, "c": 3.924}, "sites": [["Sc", "4g", 0.0245, 0.2885, 0], ["Sc", "4g", 0.2176, 0.539, 0], ["Pd", "2b", 0, 0, 0.5], ["Pd", "4g", 0.0927, 0.8844, 0], ["Pd", "4h", 0.0908, 0.4215, 0.5], ["Pd", "4h", 0.209, 0.1666, 0.5], ["Si", "4h", 0.1666, 0.8094, 0.5]], "relaxed_in": "r²SCAN", "starting_structure": "a guess, made by putting other elements into another crystal's structure, and relaxing or resizing it with learned potentials"}, "ground_state": {"method": "r²SCAN", "program": "dft", "energy_above_hull_meV_per_atom": 9, "magnetic_order": "none"}, "notes_on_the_results": {"notes": ["The plasma frequency is 4.45 eV along c, 2.15 along a and 1.46 along b, with a root mean square of 2.97. On their own k-mesh, these sums have 0.43 states per eV and atom at the Fermi level.", "The resistivity times λ is 9.48 × 10⁻¹⁶ Ω m² along c, 38.7 along a and 79.9 along b, with a harmonic mean of 20.9."]}, "run_times": {"this_property": ["r²SCAN single point with band energies, 8 runs (26 atoms, 100 k-points): from 38 s (bands at 42 k-points) to 3.5 min (bands at 320 k-points) on 16 vCPUs (Intel Xeon), summing to 13 min.", "BoltzTraP2, band interpolation and Boltzmann transport, 4 runs (26 atoms): from 2 s (13 bands, 104 irreducible k-points) to 5 s (13 bands, 616 irreducible k-points) on 4 vCPUs (Intel Xeon), summing to 13 s.", "Together these used 3.4 vCPU-hours."]}}